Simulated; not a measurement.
{"series": "Adsorption of compounds of Al on bare bixbyite In₂O₃(111)", "what_changes": "the ligands", "about": "These values are gathered from the members' own records, and the series may have further members that aren't given here. A pair of members is compared in the methods that have both. The methods disagree on it if two put it in opposite orders, each by more than any stated margin, and it's otherwise too close to tell if one is within that margin. Signs are counted likewise. A percentage is null where the mean size is within the margin. Agreement between methods doesn't show that they're right.", "quantities": [{"quantity": "adsorption energy, in eV", "methods_and_checks": ["Plane-wave PAW DFT, with one adsorbate in a periodic slab's cell. A learned potential proposed the poses, r²SCAN+rVV10 relaxed the best, and the other functionals took its lowest structure, which they relaxed again on metals and left as it was elsewhere, so another form may be lower in them. Each value is for the lowest structure found in which the adsorbate stays whole, counted from the clean slab and the free adsorbate, and is negative for binding. A member that reacted in every start, or in effect in its lowest structure, is missing. Reactions weren't searched for and no barrier was calculated, so a member with no remark on a lower product may be only metastable too. Members can also differ in their cell, as each one's coverage shows, and unlike surfaces in their slab's thickness and in how fully they're ended."], "members": [{"member": "AlCl3", "note": "0.6 per nm²; Al bonded to the surface's O at 1.76 Å; counted from the monomer, though its vapour can be largely dimers; its class is unchecked against measurements", "r²SCAN+rVV10": -3.35, "rev-vdW-DF2": -2.88, "RPBE-D3": -2.74, "HSE06-D3": -3.51, "ωB97M-V": -3.45}, {"member": "AlMe2Cl", "note": "0.6 per nm²; Al bonded to the surface's O at 1.80 Å; counted from the monomer, though its vapour can be largely dimers; its class is unchecked against measurements; its own record has a doubt", "r²SCAN+rVV10": -3.1, "rev-vdW-DF2": -2.68, "RPBE-D3": -2.5, "HSE06-D3": -3.19, "ωB97M-V": -3.18}, {"member": "AlMe3", "note": "0.6 per nm²; Al bonded to the surface's O at 1.79 Å; counted from the monomer, though its vapour can be largely dimers; the search also met a lower product of a reaction, at -4.35 eV in r²SCAN+rVV10; that product may have a partly filled band, so its energy may depend more than usual on the coverage; its class is unchecked against measurements; its own record has a doubt", "r²SCAN+rVV10": -2.45, "rev-vdW-DF2": -2.03, "RPBE-D3": -1.88, "HSE06-D3": -2.53, "ωB97M-V": -2.5}, {"member": "AlMe2(OiPr)", "note": "0.6 per nm²; Al bonded to the surface's O at 1.81 Å; counted from the monomer, though its vapour can be largely dimers; the search also met a lower product of a reaction, at -3.37 eV in r²SCAN+rVV10; that product may have a partly filled band, so its energy may depend more than usual on the coverage; its class is unchecked against measurements; its own record has a doubt", "r²SCAN+rVV10": -3.27, "rev-vdW-DF2": -2.77, "RPBE-D3": -2.59, "HSE06-D3": -3.34, "ωB97M-V": -3.3}, {"member": "AlEt3", "note": "0.6 per nm²; Al bonded to the surface's O at 1.82 Å; counted from the monomer, though its vapour can be largely dimers; the search also met a lower product of a reaction, at -3.41 eV in r²SCAN+rVV10; that product may have a partly filled band, so its energy may depend more than usual on the coverage; its class is unchecked against measurements; its own record has a doubt", "r²SCAN+rVV10": -2.61, "rev-vdW-DF2": -2.07, "RPBE-D3": -1.88, "HSE06-D3": -2.7, "ωB97M-V": -2.64}], "agreement": {"margin": 0.05, "all methods": {"on_each_member's_sign": {"agree": 5, "disagree": 0}, "on_each_pair's_order": {"agree": 9, "disagree": 0, "too_close_to_tell": 1}}, "rev-vdW-DF2 against r²SCAN+rVV10": {"on_each_member's_sign": {"agree": 5, "disagree": 0}, "on_each_pair's_order": {"agree": 9, "disagree": 0, "too_close_to_tell": 1}, "mean_difference": 0.47, "mean_absolute_difference_as_percent_of_the_mean_size": 15.9, "mean_absolute_difference_in_changes_between_members_as_percent_of_their_mean_size": 13.0}, "RPBE-D3 against r²SCAN+rVV10": {"on_each_member's_sign": {"agree": 5, "disagree": 0}, "on_each_pair's_order": {"agree": 9, "disagree": 0, "too_close_to_tell": 1}, "mean_difference": 0.638, "mean_absolute_difference_as_percent_of_the_mean_size": 21.6, "mean_absolute_difference_in_changes_between_members_as_percent_of_their_mean_size": 16.3}, "HSE06-D3 against r²SCAN+rVV10": {"on_each_member's_sign": {"agree": 5, "disagree": 0}, "on_each_pair's_order": {"agree": 10, "disagree": 0}, "mean_difference": -0.098, "mean_absolute_difference_as_percent_of_the_mean_size": 3.3, "mean_absolute_difference_in_changes_between_members_as_percent_of_their_mean_size": 7.7}, "ωB97M-V against r²SCAN+rVV10": {"on_each_member's_sign": {"agree": 5, "disagree": 0}, "on_each_pair's_order": {"agree": 10, "disagree": 0}, "mean_difference": -0.058, "mean_absolute_difference_as_percent_of_the_mean_size": 2.0, "mean_absolute_difference_in_changes_between_members_as_percent_of_their_mean_size": 7.7}}}]}